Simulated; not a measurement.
{"title": "Br dissolved in Al₃Sc, between its sites and at its vacancies", "series": ["Br in intermetallic compounds, at vacancies", "Br in intermetallic compounds, between the sites", "Light impurities in Al₃Sc, at Al vacancies", "Light impurities in Al₃Sc, at Sc vacancies", "Light impurities in Al₃Sc, between the sites"], "method": "Plane-wave PAW DFT in VASP 6.6.1, in a neutral periodic cell of the ideal crystal, of fixed size, with no spin–orbit coupling. The supercells have no spin, though PBEsol tested the guest's main structures for a moment. The learned potentials PET-OMat-S 1.0 and PET-MAD-S 1.6 proposed structures and shaped the optimiser's steps, and give none of the values. r²SCAN relaxed them with quicker settings: a coarse 2×2×2 k-mesh, a smearing of 0.2 eV, a cutoff of 400 eV, and softer PAW datasets, some with fewer semicore shells. Those also gave the guest's force constants, by central differences with the host held still. Its final energies are single points at 500 eV, with the recommended or harder datasets, on a 5×5×5 mesh in the coarse mesh's density (Harris's energy), extrapolated from a smearing of 0.1 eV to none. For those each structure was given any symmetry that it had within 0.1 Å, and stretched to those datasets' lattice, which was relaxed at 800 eV. r²SCAN+rVV10, PBEsol and RPBE gave single points at those structures on the coarse mesh, stretched to each one's own lattice (for r²SCAN+rVV10 only to first order, by the pressure), and take r²SCAN's correction for the mesh and its force constants. Each relaxed its own gases and elements.", "search": "Each potential relaxed the guest from starts all over the crystal and within 2.8 Å of each vacancy, and shook the lowest forms. Forms with a neighbour of another element in the vacancy, and the guest at that neighbour's site, were also sought. r²SCAN screened the unlike low ones by single points, and relaxed the likeliest. A lower form can be missed, and the guest meets no other defect or guest. Twenty random cases were searched again, harder and from another seed but with the same potentials. They gave no lower interstitial, and one trap that was 0.04 eV lower. ", "definitions": "A solution energy is that of putting one guest atom in the crystal, in the lowest form found, and is positive where that costs energy. It's static unless it has the zero-point energies, of the guest and the gas alone. At a vacancy the guest may take the empty site or lie beside it, and the removed atom joins its own pure element (face-centred cubic Al; hexagonal close-packed Sc), so those energies are lower in a crystal that is poor in that element, and the sites are not for one equilibrium. A binding energy is that gained when an interstitial guest meets a vacancy that is already there. A solubility is the guests per host atom in equilibrium with 1 bar of each named gas, for an ideal gas and guests that don't meet. Above about −2 it only says how far the guest's activity must fall for the solution to be dilute, and any compound that the guest forms with the host would cap it. Values at a temperature count the guest's own harmonic vibrations and its equivalent places, but not the host's vibrations, expansion, melting or changes of phase, which can be worth a decade or two. A relaxation volume is the defect's swelling of the crystal at a fixed shape: the rise in the cell's pressure times its volume, over the bulk modulus for an even scaling of the perfect crystal. A free crystal's can differ much where the crystal is anisotropic or its atoms shift under pressure, and a small one even in sign. The strain energy is roughly what the even swelling would release, and hasn't been taken off.", "known_errors": "We found no sound measurement for this sort of guest and host, so these values are unchecked. In tests, a still finer mesh moved solution and binding energies by up to 0.07 eV (6%) in eight cases, harder datasets at 600 eV by up to 0.04 eV (1%) in six, and a self-consistent density moved five solution energies by up to 0.03 eV (1%). Seventeen metals' vacancies were within 3% of a second program's. The fine mesh's own correction can be 0.6 eV (20 to 60%), so the other methods, which borrow it, aren't wholly independent. The cell's size wasn't tested. Relaxation volumes come from the coarse mesh, and were up to 12% off for five interstitials, and probably about 20% for copper's vacancy, though one doubtful test gave 50%.", "host": {"name": "Al₃Sc", "structure": "Cu₃Au type", "space_group": "Pm-3m (221)", "r²SCAN lattice constants, Å": [4.087, 4.087, 4.087], "r²SCAN bulk modulus, under a uniform stretch with no relaxation, GPa": 92, "supercell": "108 sites, about 12 Å or more from their images", "formation energy, eV per atom": {"r²SCAN": -0.49, "r²SCAN+rVV10": -0.49, "PBEsol": -0.47, "RPBE": -0.44}, "r²SCAN mean Bader charges, e": {"Al": -0.42, "Sc": 1.25}}, "forms": {"as an interstitial": {"solution energy, eV": {"from Br₂ gas": {"static": {"r²SCAN": 4.23, "r²SCAN+rVV10": 4.1, "PBEsol": 4.08, "RPBE": 4.2}, "with zero-point energies": {"r²SCAN": 4.24, "r²SCAN+rVV10": 4.11, "PBEsol": 4.09, "RPBE": 4.21}}, "from HBr, leaving H₂": {"static": {"r²SCAN": 4.77, "r²SCAN+rVV10": 4.63, "PBEsol": 4.61, "RPBE": 4.68}, "with zero-point energies": {"r²SCAN": 4.76, "r²SCAN+rVV10": 4.62, "PBEsol": 4.6, "RPBE": 4.67}}}, "agreement": "r²SCAN, r²SCAN+rVV10, PBEsol and RPBE put the static solution energy from Br₂ gas from 4.08 to 4.23 eV, a spread of 4% of r²SCAN's value.", "log₁₀ of the solubility in this form": {"under Br₂": {"100 °C": {"r²SCAN": -61.4, "r²SCAN+rVV10": -59.5, "PBEsol": -59.3, "RPBE": -61.0}, "400 °C": {"r²SCAN": -35.7, "r²SCAN+rVV10": -34.7, "PBEsol": -34.5, "RPBE": -35.5}, "800 °C": {"r²SCAN": -23.7, "r²SCAN+rVV10": -23.1, "PBEsol": -23.0, "RPBE": -23.6}}, "under HBr and H₂": {"100 °C": {"r²SCAN": -69.0, "r²SCAN+rVV10": -67.1, "PBEsol": -66.8, "RPBE": -67.8}, "400 °C": {"r²SCAN": -40.2, "r²SCAN+rVV10": -39.1, "PBEsol": -38.9, "RPBE": -39.5}, "800 °C": {"r²SCAN": -26.7, "r²SCAN+rVV10": -26.0, "PBEsol": -25.9, "RPBE": -26.2}}}, "r²SCAN's lowest form": {"form": "The guest is on a site of Al, 0.43 Å from its centre. An atom of Al (2.8 Å from the guest) lies off the sites, or shares one.", "guest's nearest atoms' distances, Å": {"Al": [2.77, 2.8, 2.8, 2.8, 2.8, 3.52, 3.52, 3.52, 3.52], "Sc": [2.92, 2.92, 2.92, 2.92]}, "guest's Bader charge, e": -1.09, "guest's Bader volume, Å³": 23.7, "quanta of the guest's vibrations, meV": [11, 11, 15], "relaxation volume, Å³": 37.2, "strain energy of the fixed cell, eV": 0.22, "atoms around the guest (x y z from it, Å)": "Al 0.00 0.00 -2.77; Al 0.00 -2.20 1.73; Al -2.20 0.00 1.73; Al 2.20 0.00 1.73; Al 0.00 2.20 1.73; Sc -2.04 -2.04 -0.44; Sc 2.04 -2.04 -0.44; Sc -2.04 2.04 -0.44; Sc 2.04 2.04 -0.44"}}, "at the Al vacancy": {"lone vacancy's formation energy, eV": {"r²SCAN": 1.53, "r²SCAN+rVV10": 1.59, "PBEsol": 1.6, "RPBE": 1.36}, "solution energy, with the making of the vacancy, eV": {"from Br₂ gas": {"static": {"r²SCAN": 2.08, "r²SCAN+rVV10": 1.9, "PBEsol": 1.67, "RPBE": 2.13}, "with zero-point energies": {"r²SCAN": 2.09, "r²SCAN+rVV10": 1.91, "PBEsol": 1.68, "RPBE": 2.14}}, "from HBr, leaving H₂": {"static": {"r²SCAN": 2.62, "r²SCAN+rVV10": 2.44, "PBEsol": 2.21, "RPBE": 2.61}, "with zero-point energies": {"r²SCAN": 2.61, "r²SCAN+rVV10": 2.42, "PBEsol": 2.19, "RPBE": 2.6}}}, "binding energy, eV": {"static": {"r²SCAN": 3.68, "r²SCAN+rVV10": 3.79, "PBEsol": 4.0, "RPBE": 3.43}, "with zero-point energies": {"r²SCAN": 3.69, "r²SCAN+rVV10": 3.79, "PBEsol": 4.0, "RPBE": 3.44}}, "agreement": "r²SCAN, r²SCAN+rVV10, PBEsol and RPBE put the static binding energy from 3.43 to 4.00 eV, a spread of 15% of r²SCAN's value.", "log₁₀ of the vacancies per host atom that would trap half of the guests": {"100 °C": {"r²SCAN": -49.9, "r²SCAN+rVV10": -51.3, "PBEsol": -54.1, "RPBE": -46.5}, "400 °C": {"r²SCAN": -27.7, "r²SCAN+rVV10": -28.5, "PBEsol": -30.1, "RPBE": -25.8}, "800 °C": {"r²SCAN": -17.4, "r²SCAN+rVV10": -17.9, "PBEsol": -18.9, "RPBE": -16.2}}, "in r²SCAN": {"form": "The guest is on a site of Al, 0.0 Å from its centre.", "guest's nearest atoms' distances, Å": {"Sc": [2.88, 2.88, 2.88, 2.88], "Al": [3.02, 3.02, 3.02, 3.02, 3.02, 3.02, 3.02, 3.02]}, "guest's Bader charge, e": -0.96, "guest's Bader volume, Å³": 23.4, "quanta of the guest's vibrations, meV": [7, 12, 12], "relaxation volume, Å³": 12.4, "strain energy of the fixed cell, eV": 0.02, "atoms around the guest (x y z from it, Å)": "Sc -2.04 -2.04 0.00; Sc 2.04 -2.04 0.00; Sc -2.04 2.04 0.00; Sc 2.04 2.04 0.00; Al 0.00 -2.15 2.13; Al -2.15 0.00 2.13; Al 2.15 0.00 2.13; Al 0.00 2.15 2.13; Al 0.00 -2.15 -2.13; Al -2.15 0.00 -2.13; Al 2.15 0.00 -2.13; Al 0.00 2.15 -2.13"}}, "at the Sc vacancy": {"lone vacancy's formation energy, eV": {"r²SCAN": 2.48, "r²SCAN+rVV10": 2.55, "PBEsol": 2.49, "RPBE": 2.18}, "solution energy, with the making of the vacancy, eV": {"from Br₂ gas": {"static": {"r²SCAN": 4.34, "r²SCAN+rVV10": 4.17, "PBEsol": 3.62, "RPBE": 3.98}, "with zero-point energies": {"r²SCAN": 4.35, "r²SCAN+rVV10": 4.18, "PBEsol": 3.63, "RPBE": 4.0}}, "from HBr, leaving H₂": {"static": {"r²SCAN": 4.88, "r²SCAN+rVV10": 4.7, "PBEsol": 4.15, "RPBE": 4.46}, "with zero-point energies": {"r²SCAN": 4.88, "r²SCAN+rVV10": 4.7, "PBEsol": 4.14, "RPBE": 4.46}}}, "binding energy, eV": {"static": {"r²SCAN": 2.38, "r²SCAN+rVV10": 2.48, "PBEsol": 2.95, "RPBE": 2.39}, "with zero-point energies": {"r²SCAN": 2.37, "r²SCAN+rVV10": 2.48, "PBEsol": 2.95, "RPBE": 2.39}}, "agreement": "r²SCAN, r²SCAN+rVV10, PBEsol and RPBE put the static binding energy from 2.38 to 2.95 eV, a spread of 24% of r²SCAN's value.", "log₁₀ of the vacancies per host atom that would trap half of the guests": {"100 °C": {"r²SCAN": -31.7, "r²SCAN+rVV10": -33.1, "PBEsol": -39.5, "RPBE": -31.9}, "400 °C": {"r²SCAN": -17.4, "r²SCAN+rVV10": -18.2, "PBEsol": -21.7, "RPBE": -17.5}, "800 °C": {"r²SCAN": -10.8, "r²SCAN+rVV10": -11.3, "PBEsol": -13.5, "RPBE": -10.9}}, "in r²SCAN": {"form": "The guest is on a site of Sc, 0.0 Å from its centre.", "guest's nearest atoms' distances, Å": {"Al": [2.88, 2.88, 2.88, 2.88, 2.88, 2.88, 2.88, 2.88, 2.88, 2.88, 2.88, 2.88]}, "guest's Bader charge, e": -1.15, "guest's Bader volume, Å³": 22.3, "quanta of the guest's vibrations, meV": [14, 14, 14], "relaxation volume, Å³": 10.2, "strain energy of the fixed cell, eV": 0.02, "atoms around the guest (x y z from it, Å)": "Al 2.03 2.03 0.00; Al -2.03 2.03 0.00; Al 2.03 -2.03 0.00; Al -2.03 -2.03 0.00; Al 2.03 0.00 2.03; Al -2.03 0.00 2.03; Al 0.00 2.03 2.03; Al 0.00 -2.03 2.03; Al 2.03 0.00 -2.03; Al -2.03 0.00 -2.03; Al 0.00 2.03 -2.03; Al 0.00 -2.03 -2.03"}}}, "run_times": ["a perfect crystal, relaxed in r²SCAN in VASP, 4 runs (1 to 4 atoms): 45 to 265 s each on 32 vCPUs (AMD EPYC).", "a perfect crystal, relaxed in PBEsol in VASP, 3 runs (1 to 4 atoms): 27 to 106 s each on 32 vCPUs (AMD EPYC).", "a perfect crystal, relaxed in RPBE in VASP, 3 runs (1 to 4 atoms): 27 to 97 s each on 32 vCPUs (AMD EPYC).", "a perfect crystal, relaxed in r²SCAN+rVV10 in VASP, 3 runs (1 to 4 atoms): 52 to 306 s each on 32 vCPUs (AMD EPYC).", "a reference gas, relaxed in r²SCAN in VASP, with its vibrations, 3 runs (2 atoms): 171 to 225 s each on 16 vCPUs (AMD EPYC).", "a reference gas, relaxed in PBEsol in VASP, with its vibrations, 3 runs (2 atoms): 78 to 195 s each on 16 vCPUs (AMD EPYC).", "a reference gas, relaxed in RPBE in VASP, with its vibrations, 3 runs (2 atoms): 80 to 177 s each on 16 vCPUs (AMD EPYC).", "a reference gas, relaxed in r²SCAN+rVV10 in VASP, with its vibrations, 3 runs (2 atoms): 389 to 766 s each on 16 vCPUs (AMD EPYC).", "single points in r²SCAN and r²SCAN+rVV10 in VASP, with Bader charges by critic2, and r²SCAN's levels on the fine mesh, 7 runs (107 to 109 atoms): 1,310 to 3,570 s each on 32 vCPUs (AMD EPYC, Intel Xeon).", "a PBEsol single point in VASP, on the coarse mesh, 7 runs (107 to 109 atoms): 295 to 492 s each on 16 vCPUs (AMD EPYC, Intel Xeon).", "a RPBE single point in VASP, on the coarse mesh, 7 runs (107 to 109 atoms): 428 to 884 s each on 16 vCPUs (AMD EPYC, Intel Xeon).", "a search for forms and paths with the learned potential PET-OMat-S 1.0, which only proposes structures (109 atoms): 1,250 s on 8 vCPUs (AMD EPYC).", "a search for forms and paths with the learned potential PET-MAD-S 1.6, which only proposes structures (109 atoms): 2,664 s on 8 vCPUs (AMD EPYC).", "the choice of the next runs, with any further paths from the learned potential PET-OMat-S 1.0, 5 runs: 2 to 4 s each on 4 vCPUs (AMD EPYC, Intel Xeon).", "a r²SCAN single point in VASP, to screen a proposed structure, 16 runs (107 to 109 atoms): 423 to 1,937 s each on 16 vCPUs (AMD EPYC, Intel Xeon).", "a r²SCAN relaxation in VASP, with the guest's force constants, 4 runs (108 to 109 atoms): 1,059 to 1,550 s each on 32 vCPUs (AMD EPYC).", "a r²SCAN search for a saddle in VASP, with the guest's force constants and a descent to its ends, 2 runs (109 atoms): 1,793 to 2,220 s each on 32 vCPUs (AMD EPYC, Intel Xeon).", "a r²SCAN search for a saddle in VASP, from an elastic band, with the guest's force constants and a descent to its ends, 2 runs (109 atoms): 3,968 to 24,407 s each on 32 vCPUs (AMD EPYC).", "PBEsol single points in VASP, with and without spin, 4 runs (108 to 109 atoms): 899 to 1,224 s each on 16 vCPUs (AMD EPYC, Intel Xeon).", "a search for single sites' forms with the learned potential PET-MAD-S 1.6, which only proposes structures, 2 runs (107 atoms): 406 to 412 s each on 4 vCPUs (AMD EPYC).", "a search for single sites' forms with the learned potential PET-OMat-S 1.0, which only proposes structures, 2 runs (107 atoms): 220 to 235 s each on 4 vCPUs (AMD EPYC).", "a r²SCAN relaxation in VASP, 2 runs (107 atoms): 782 to 857 s each on 32 vCPUs (AMD EPYC).", "a search for the guest's forms at a vacancy with the learned potential PET-OMat-S 1.0, which only proposes structures, 4 runs (108 atoms): 89 to 152 s each on 8 vCPUs (AMD EPYC).", "a search for the guest's forms at a vacancy with the learned potential PET-MAD-S 1.6, which only proposes structures, 2 runs (108 atoms): 213 to 335 s each on 8 vCPUs (AMD EPYC)."]}